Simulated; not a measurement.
{"formula": "TaRu3P2", "space_group": "Pmc2_1", "property": "Bader charges", "method": {"name": "r²SCAN, with Bader's analysis of the density", "program": "our DFT code", "known_error": "In our tests on over 100 crystals, our DFT code's and VASP's mean charges of an element differed by 0.01 e in the median, and by about 0.3 e at most, in perchlorates, where our DFT code's match a calculation with all the electrons."}, "notes": ["Sites are numbered by element in the order of the structure's list, and are given only where an element's atoms differ by 0.05 e or more.", "A Bader charge is not an oxidation state: in a salt it's usually smaller, and in an alloy it also counts how the atoms share the space.", "Our own script averages the atoms' charges, and gives any maximum of the density on a bond between two like atoms of a non-metal or metalloid to those atoms.", "Electrons between the atoms, as in an electride, count as an atom's unless the density has a maximum there.", "The values leave out spin–orbit coupling."], "structure": {"cell": {"a": 3.784, "b": 6.887, "c": 6.255}, "sites": [["Ta", "2a", 0, 0.0911, 0], ["Ru", "2a", 0, 0.3181, 0.3809], ["Ru", "2b", 0.5, 0.182, 0.6722], ["Ru", "2b", 0.5, 0.4049, 0.0624], ["P", "2a", 0, 0.3794, 0.7486], ["P", "2b", 0.5, 0.1367, 0.296]], "relaxed_in": "r²SCAN", "starting_structure": "a guess, made by putting other elements into another crystal's structure, and relaxing or resizing it with learned potentials"}, "values": {"mean_charges_e": {"Ta": 1.52, "Ru": -0.16, "P": -0.52}, "charges_of_unlike_sites_e": {"Ru1": -0.17, "Ru2": -0.34, "Ru3": 0.03, "P1": -0.42, "P2": -0.62}, "mean_basin_volumes_Å3": {"Ta": 12.7, "Ru": 14.4, "P": 12.8}}, "ground_state": {"method": "r²SCAN", "program": "our DFT code", "energy_above_hull_meV_per_atom": 13, "magnetic_order": "none"}, "run_times": {"this_property": ["Our DFT code, r²SCAN single point with Bader charges (12 atoms, 540 k-points): 66 s on 4 vCPUs (AMD EPYC)."]}}